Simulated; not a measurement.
{"film": "amorphous In–Ga–Zn oxide (In:Ga:Zn = 2:1:1)", "defect": "an oxygen vacancy", "series": "Oxygen vacancies in amorphous In–Ga–Zn oxide (In:Ga:Zn = 2:1:1), from site to site", "method": "Plane-wave PAW DFT in our DFT code, at the one k-point (¼, ¼, ¼) and at the film's own fixed lattice. r²SCAN found the structures, with the middle of a smooth cutoff at 330 eV in the searches and then at 540 eV. HSE06, DD-PBE0 and HISS are single points at those structures, at 510 eV. DD-PBE0 has 1/ε∞ = 0.267 of exact exchange, by the film's calculated ε∞, and HISS is a double range-separated hybrid. An even number of electrons was relaxed without spin, and then tested for a lower magnetic state in r²SCAN, but in the hybrids only at saddles with a narrow gap. \"HSE06, relaxed\" is no single point, but has each structure converged again in HSE06. At each charge DFT relaxed starting structures about the site, and for a full shell that stayed there a learned potential proposed more. The lowest form at the site was taken, which needn't be the lowest in the cell. Where hops were searched, it then settled, step by step, into any lower minimum that it reaches with its electrons kept, either over less than 0.2 eV or, if that minimum is no hop away, by a way no higher than its lowest hop. Values are for the settled form unless they say otherwise. A vacancy lies at that O site of the perfect film which is left over when all O are matched to those by the least movement, so it can move while trapped electrons stay on some of the same metals. An ionised one often settles at another site, and its main level then includes that move. Annealing, which wasn't done, would let an ionised one find lower sites and the glass close up further about it, and so raise its levels. A hop moves an O or H by over 1.5 Å to another site, or changes what an H is bonded to. It keeps any trapped electrons at every minimum and saddle on its way, and in r²SCAN has a barrier back of at least 0.15 eV. Its barrier is r²SCAN's highest saddle over the start, with no zero-point energy or correction for images. Where it has several, those within 0.1 eV of that one were tested too, and some lower ones, as where its prefactor is large. Its rate adds the waiting time over any of them that lengthens the wait by a quarter or more in some method. An untested one may still be the slowest. A rate is along that one way, and counts no time in any minimum but the start. A hop's end may fall further. A single hop may be undone, so these aren't the activation energies of diffusion. Climbing-image nudged elastic bands (NEBs) ran towards the likeliest neighbouring minima. A saddle was sought at each hump, and any that converged was relaxed down both sides, until saddles, or NEBs with no hump, joined the two ends, or a few rounds had run. The lowest hops found are given, with each sort of end in turn. Rates are from harmonic transition-state theory with quantum modes and no thermal expansion, times Skodje and Truhlar's tunnelling factor for a parabolic barrier. A prefactor is one saddle's rate divided by exp(−barrier/kT), so it includes the zero-point energy, which the barrier leaves out. Every method's rate has r²SCAN's prefactor, in which any other mode within 15 cm⁻¹ of zero counts as 15. The modes are the whole cell's, at the lower cutoff. Structures and charges are r²SCAN's. In, Ga and Zn count as bonded to O within 2.65, 2.35 and 2.5 Å, and to H within 2.45, 2.2 and 2.25. A bond to O is broken or made if it passes that by 0.15 Å on both sides. Coordinates are in Å from the O, the vacant site, the H or the middle of two H.", "film's_making": "The film is modelled by 8 cubic, periodic and stoichiometric cells of 171 atoms, with no surface and no hydrogen of their own. A learned potential cooled each from a melt, at 10 K/ps from 1,900 to 700 K, at no pressure. r²SCAN relaxed the cells to zero pressure, though a cube keeps a shear stress of about 1 GPa, and aged them: it put a vacancy (neutral, and +2) or a proton at each O, or a hydride beside each metal atom, relaxed, undid that and relaxed again, and kept any form that was over 0.04 eV lower with no O–O or metal–metal bond. A wider search can still find lower ones. A sputtered or ALD film isn't made so, and its structure may differ.", "known_errors": "At 34 sites r²SCAN's search was repeated with twice the effort and another seed. Of their 50 lowest barriers, 37 stayed within 0.05 eV. The rest moved by a median of 24%, and three several-fold, mostly as the defect began in another form. At the full cutoff and with opposite finite differences, 12 hops' r²SCAN prefactors moved by 0.08 of a decade (root mean square; 20%), but the harmonic approximation itself wasn't tested. Converged again in cells eight times as large, in r²SCAN at the lower cutoff, 61 barriers moved by 0.10 eV (root mean square; 12% of their mean), and most where the defect rearranges the film widely. Nine more had saddles whose filled level lay over r²SCAN's conduction edge or within 0.3 eV of it, and at least four of those ionised. Even with their electrons kept at the defect, the nine fell by 25% on average (17% in HSE06 at those structures), and two by over 75%. At the same structures, 31 r²SCAN barriers differed in VASP by 0.05 eV (root mean square; 6%). Against the RPA at the same structures, 36 barriers of defects with H were on average 12% lower in r²SCAN, and 7 to 8% in HSE06 and DD-PBE0, while HISS's scattered by 12%. For 24 of bare vacancies, the root mean square difference was 5% in HSE06 and DD-PBE0, 10% in r²SCAN and 14% in HISS. ", "lab_check": "We found no measured barrier or rate that is known to be this defect's, so these values are unchecked. Models of films' anneals and transistors' drift that were built on like calculations have missed their tests against measurements.", "cell": {"atoms": "In36 Ga18 Zn18 O99", "side_Å": 13.0, "film's_density_g/cm³": 6.1}, "site": "cell 3, site 146 (InGaZn), an O that was chosen at random, apart from its cell's others", "charges": [{"charge": "+2", "start": {"vacant_O_site_in_the_perfect_film,_which_isn't_the_chosen_one": {"its_metals_(and_how_many_O_each_has)": "Ga at 1.87 Å (4 O), Zn at 2.04 Å (5 O), Ga at 2.21 Å (5 O), In at 2.31 Å (6 O)", "Bader_charge_e": -1.29, "electron's_potential_energy_over_the_mean_at_O_eV": -0.12}}, "search": "27 relaxations at neighbouring places, 86 NEBs and 100 saddles, after pooling with another search in this cell", "hops": [{"hop": "the vacancy moves", "saddles_on_the_way": 5, "film's_change": {"furthest_move": "Zn by 2.23 Å", "move_over_0.5_Å": "4 Zn, 7 O and 1 In", "bonds_broken": "5 In–O and 5 Zn–O", "bonds_made": "1 In–O, 2 Ga–O and 6 Zn–O"}, "saddle": {"its_unstable_mode_moves_most": "O", "moving_O's_metals": "In at 2.10 Å (5 O), In at 2.16 Å (5 O), Zn at 2.19 Å (5 O), In at 2.52 Å (5 O)", "atoms_within_3.5_Å_of_the_moving_O_xyz": "O 0.00 0.00 0.00; In -1.11 0.47 -1.72; In 0.75 0.03 2.03; Zn 1.10 -1.35 -1.32; In 1.02 2.30 -0.14; O 0.87 1.43 -2.06; O -0.53 -1.68 2.07; Ga -1.03 -2.49 0.43; O -0.70 -2.37 -1.43; O 2.76 -0.63 -0.61; O 2.04 1.61 1.49; O -2.97 -0.15 -1.22; O -0.78 3.12 0.68; O -0.45 1.32 3.17", "imaginary_wavenumber_cm⁻¹": 104}, "end": {"metals_about_the_emptied_site": "In4"}, "end_over_the_start_eV": {"r²SCAN": 0.1, "HSE06": 0.04, "DD-PBE0": 0.04, "HISS": 0.01, "HSE06, relaxed": 0.02}, "barrier_eV": {"r²SCAN": 0.56, "HSE06": 0.5, "DD-PBE0": 0.5, "HISS": 0.48, "HSE06, relaxed": 0.5}, "barrier's_range_across_methods": {"eV": 0.08, "percent_of_their_mean": 16}, "zero-point_change_eV": -0.02, "other_saddles_that_slow_it": [{"over_r²SCAN's_highest_eV": {"r²SCAN": -0.02, "HSE06": 0.05, "DD-PBE0": 0.06, "HISS": 0.12}, "imaginary_wavenumber_cm⁻¹": 42, "zero-point_change_eV": -0.01, "prefactor_THz": {"100 °C": 9.8, "250 °C": 9.8, "400 °C": 9.8}}, {"over_r²SCAN's_highest_eV": {"r²SCAN": -0.03, "HSE06": 0.07, "DD-PBE0": 0.1, "HISS": 0.25}, "imaginary_wavenumber_cm⁻¹": 34, "zero-point_change_eV": -0.04, "prefactor_THz": {"100 °C": 15.0, "250 °C": 13.0, "400 °C": 12.0}}, {"over_r²SCAN's_highest_eV": {"r²SCAN": -0.27, "HSE06": -0.2, "DD-PBE0": -0.19, "HISS": -0.14}, "imaginary_wavenumber_cm⁻¹": 45, "zero-point_change_eV": -0.02, "prefactor_THz": {"100 °C": 16.0, "250 °C": 15.0, "400 °C": 15.0}}], "rates": {"100 °C": {"prefactor_THz": 60.0, "log10_of_the_rate_per_second": {"r²SCAN": 5.4, "HSE06": 5.2, "DD-PBE0": 5.0, "HISS": 3.4, "HSE06, relaxed": 5.2}, "range_in_decades": 2.0}, "250 °C": {"prefactor_THz": 62.0, "log10_of_the_rate_per_second": {"r²SCAN": 7.5, "HSE06": 7.3, "DD-PBE0": 7.2, "HISS": 6.1, "HSE06, relaxed": 7.4}, "range_in_decades": 1.4}, "400 °C": {"prefactor_THz": 63.0, "log10_of_the_rate_per_second": {"r²SCAN": 8.6, "HSE06": 8.5, "DD-PBE0": 8.4, "HISS": 7.6, "HSE06, relaxed": 8.5}, "range_in_decades": 1.0}}, "notes": ["Its rates count the other saddles given too, while the barrier and the prefactor beside them are those of r²SCAN's highest alone. A height over it is from single points at both saddles, as the search left them, with spin tested only at a narrow gap. Relaxed HSE06 takes HSE06's."]}, {"hop": "the vacancy moves", "saddles_on_the_way": 5, "film's_change": {"furthest_move": "O by 2.42 Å", "move_over_0.5_Å": "6 O and 2 Zn", "bonds_broken": "4 In–O and 4 Zn–O", "bonds_made": "2 Ga–O and 3 Zn–O"}, "saddle": {"its_unstable_mode_moves_most": "O", "moving_O's_metals": "Ga at 1.84 Å (4 O), Zn at 1.91 Å (4 O), Zn at 2.04 Å (4 O)", "atoms_within_3.5_Å_of_the_moving_O_xyz": "O 0.00 0.00 0.00; Ga -0.66 1.59 0.65; Zn -0.35 -1.80 0.54; Zn 1.87 -0.45 -0.67; O -0.21 2.32 -1.08; O 1.08 -2.25 -0.88; Ga -0.68 0.92 -2.41; O 0.37 2.16 2.09; O -2.42 1.60 1.06; O -0.55 -0.99 -2.91; O 2.72 1.01 -1.58; Ga -0.36 -2.62 -1.99; Zn 1.77 2.60 -1.02; O -0.88 -2.45 2.19; O -1.59 -3.05 -0.65", "imaginary_wavenumber_cm⁻¹": 84}, "end": {"metals_about_the_emptied_site": "InGaZn2"}, "end_over_the_start_eV": {"r²SCAN": 0.4, "HSE06": 0.35, "DD-PBE0": 0.33, "HISS": 0.23, "HSE06, relaxed": 0.37}, "barrier_eV": {"r²SCAN": 0.71, "HSE06": 0.64, "DD-PBE0": 0.63, "HISS": 0.57, "HSE06, relaxed": 0.66}, "barrier's_range_across_methods": {"eV": 0.13, "percent_of_their_mean": 21}, "zero-point_change_eV": 0.01, "other_saddles_that_slow_it": [{"over_r²SCAN's_highest_eV": {"r²SCAN": -0.16, "HSE06": -0.09, "DD-PBE0": -0.07, "HISS": 0.02}, "imaginary_wavenumber_cm⁻¹": 42, "zero-point_change_eV": -0.01, "prefactor_THz": {"100 °C": 9.8, "250 °C": 9.8, "400 °C": 9.8}}, {"over_r²SCAN's_highest_eV": {"r²SCAN": -0.17, "HSE06": -0.07, "DD-PBE0": -0.04, "HISS": 0.15}, "imaginary_wavenumber_cm⁻¹": 34, "zero-point_change_eV": -0.04, "prefactor_THz": {"100 °C": 15.0, "250 °C": 13.0, "400 °C": 12.0}}], "rates": {"100 °C": {"prefactor_THz": 13.0, "log10_of_the_rate_per_second": {"r²SCAN": 3.6, "HSE06": 4.3, "DD-PBE0": 4.5, "HISS": 3.4, "HSE06, relaxed": 4.2}, "range_in_decades": 1.1}, "250 °C": {"prefactor_THz": 14.0, "log10_of_the_rate_per_second": {"r²SCAN": 6.3, "HSE06": 6.8, "DD-PBE0": 6.8, "HISS": 6.1, "HSE06, relaxed": 6.7}, "range_in_decades": 0.8}, "400 °C": {"prefactor_THz": 15.0, "log10_of_the_rate_per_second": {"r²SCAN": 7.8, "HSE06": 8.1, "DD-PBE0": 8.1, "HISS": 7.6, "HSE06, relaxed": 8.0}, "range_in_decades": 0.6}}, "notes": ["Its rates count the other saddles given too, while the barrier and the prefactor beside them are those of r²SCAN's highest alone. A height over it is from single points at both saddles, as the search left them, with spin tested only at a narrow gap. Relaxed HSE06 takes HSE06's."]}, {"hop": "the vacancy moves", "saddles_on_the_way": 5, "film's_change": {"furthest_move": "Zn by 2.06 Å", "move_over_0.5_Å": "2 Zn and 6 O", "bonds_broken": "4 In–O and 3 Zn–O", "bonds_made": "2 Ga–O and 3 Zn–O"}, "saddle": {"its_unstable_mode_moves_most": "O", "moving_O's_metals": "Ga at 1.76 Å (4 O), In at 2.03 Å (5 O)", "atoms_within_3.5_Å_of_the_moving_O_xyz": "O 0.00 0.00 0.00; Ga 1.51 0.80 0.43; In -1.99 -0.17 -0.35; O 1.94 1.35 -1.35; O -1.76 -2.07 0.91; Ga 1.21 0.23 -2.75; O 2.89 -0.47 0.92; O 1.89 1.75 1.99; O -2.17 -1.63 -1.85; Zn 2.19 -2.32 0.79; O -2.96 0.48 1.54; O -0.62 3.20 -0.97", "imaginary_wavenumber_cm⁻¹": 103}, "end": {"metals_about_the_emptied_site": "In2GaZn"}, "end_over_the_start_eV": {"r²SCAN": 0.51, "HSE06": 0.54, "DD-PBE0": 0.55, "HISS": 0.65, "HSE06, relaxed": 0.54}, "barrier_eV": {"r²SCAN": 0.73, "HSE06": 0.72, "DD-PBE0": 0.72, "HISS": 0.74, "HSE06, relaxed": 0.72}, "barrier's_range_across_methods": {"eV": 0.02, "percent_of_their_mean": 3}, "zero-point_change_eV": -0.03, "other_saddles_that_slow_it": [{"over_r²SCAN's_highest_eV": {"r²SCAN": -0.19, "HSE06": -0.17, "DD-PBE0": -0.17, "HISS": -0.14}, "imaginary_wavenumber_cm⁻¹": 42, "zero-point_change_eV": -0.01, "prefactor_THz": {"100 °C": 9.8, "250 °C": 9.8, "400 °C": 9.8}}, {"over_r²SCAN's_highest_eV": {"r²SCAN": -0.2, "HSE06": -0.15, "DD-PBE0": -0.13, "HISS": -0.01}, "imaginary_wavenumber_cm⁻¹": 34, "zero-point_change_eV": -0.04, "prefactor_THz": {"100 °C": 15.0, "250 °C": 13.0, "400 °C": 12.0}}], "rates": {"100 °C": {"prefactor_THz": 110.0, "log10_of_the_rate_per_second": {"r²SCAN": 4.1, "HSE06": 4.2, "DD-PBE0": 4.2, "HISS": 3.3, "HSE06, relaxed": 4.3}, "range_in_decades": 1.0}, "250 °C": {"prefactor_THz": 100.0, "log10_of_the_rate_per_second": {"r²SCAN": 6.9, "HSE06": 6.9, "DD-PBE0": 6.8, "HISS": 6.0, "HSE06, relaxed": 6.9}, "range_in_decades": 0.9}, "400 °C": {"prefactor_THz": 100.0, "log10_of_the_rate_per_second": {"r²SCAN": 8.3, "HSE06": 8.3, "DD-PBE0": 8.2, "HISS": 7.5, "HSE06, relaxed": 8.3}, "range_in_decades": 0.8}}, "notes": ["Its rates count the other saddles given too, while the barrier and the prefactor beside them are those of r²SCAN's highest alone. A height over it is from single points at both saddles, as the search left them, with spin tested only at a narrow gap. Relaxed HSE06 takes HSE06's."]}, {"hop": "the vacancy moves", "saddles_on_the_way": 3, "at_the_highest": "a rearrangement on the way", "film's_change": {"furthest_move": "O by 1.54 Å", "move_over_0.5_Å": "8 O, 2 Zn, 3 In and 1 Ga", "bonds_broken": "6 In–O and 2 Zn–O", "bonds_made": "6 In–O, 2 Ga–O and 3 Zn–O"}, "saddle": {"its_unstable_mode_moves_most": "O", "moving_O's_metals": "Ga at 1.91 Å (4 O), In at 2.13 Å (5 O), In at 2.16 Å (5 O), Zn at 2.28 Å (4 O)", "atoms_within_3.5_Å_of_the_moving_O_xyz": "O 0.00 0.00 0.00; Ga -1.04 -1.20 -1.07; In 0.80 1.85 0.70; In 0.74 -1.42 1.44; Zn 1.70 -0.50 -1.44; O 0.57 -2.23 -0.79; O -0.56 2.51 -0.97; O 2.65 0.69 0.70; O 0.37 0.13 2.95; O -2.66 -1.34 -0.23; O 2.50 1.15 -1.82; In -1.52 1.10 2.85", "imaginary_wavenumber_cm⁻¹": 65}, "end": {"metals_about_the_emptied_site": "InGaZn"}, "end_over_the_start_eV": {"r²SCAN": 0.65, "HSE06": 0.74, "DD-PBE0": 0.75, "HISS": 0.9, "HSE06, relaxed": 0.73}, "barrier_eV": {"r²SCAN": 0.84, "HSE06": 0.93, "DD-PBE0": 0.95, "HISS": 1.13, "HSE06, relaxed": 0.94}, "barrier's_range_across_methods": {"eV": 0.29, "percent_of_their_mean": 30}, "zero-point_change_eV": -0.05, "rates": {"100 °C": {"prefactor_THz": 86.0, "log10_of_the_rate_per_second": {"r²SCAN": 2.7, "HSE06": 1.4, "DD-PBE0": 1.1, "HISS": -1.3, "HSE06, relaxed": 1.3}, "range_in_decades": 3.9}, "250 °C": {"prefactor_THz": 75.0, "log10_of_the_rate_per_second": {"r²SCAN": 5.8, "HSE06": 4.9, "DD-PBE0": 4.7, "HISS": 3.0, "HSE06, relaxed": 4.9}, "range_in_decades": 2.8}, "400 °C": {"prefactor_THz": 70.0, "log10_of_the_rate_per_second": {"r²SCAN": 7.6, "HSE06": 6.9, "DD-PBE0": 6.7, "HISS": 5.4, "HSE06, relaxed": 6.8}, "range_in_decades": 2.2}}}]}, {"charge": "0", "start": {"vacant_O_site_in_the_perfect_film": {"its_metals_(and_how_many_O_each_has)": "Ga at 1.84 Å (5 O), Zn at 1.86 Å (4 O), In at 2.14 Å (6 O)", "Bader_charge_e": -1.29, "electron's_potential_energy_over_the_mean_at_O_eV": -0.17}, "trapped_electrons": {"of_the_highest_filled_level": "Zn with 2 O has 18% (and gains 0.56 e), Ga with 3 O has 14% (and gains 0.52 e)", "closest_of_those_metals": "Zn–Ga at 2.45 Å, against 3.14 in the perfect film"}}, "search": "14 relaxations at neighbouring places, 17 NEBs and 15 saddles", "ionising": "It can give electrons to the conduction band. In r²SCAN the lowest such way found has its top 0.43 eV over the start. That is only an upper bound, and has no rate, since the band lies well over its true edge at this k-point.", "hops": "None with a converged saddle and its electrons trapped all the way was found within about 3.5 eV, which doesn't show that there is none."}], "note_on_the_runs": "A run of rough relaxations has up to four, with the time of all and the steps of the longest.", "run_times": ["rough r²SCAN relaxations of a search, in our DFT code, 14 runs (170 atoms): 152 to 545 s each on 8 vCPUs (AMD EPYC).", "rough r²SCAN bands, with their saddles and descents, in our DFT code, 103 runs (170 atoms): 111 to 1,814 s each on 8 vCPUs (AMD EPYC, AMD EPYC 9755, Intel Xeon).", "a rough r²SCAN saddle and its descents, in our DFT code (170 atoms): 441 s on 4 vCPUs (AMD EPYC 9755).", "r²SCAN saddle search and single point, in our DFT code, 5 runs (170 atoms): 331 to 657 s each on 8 vCPUs (AMD EPYC, AMD EPYC 9755, Intel Xeon).", "single points in HSE06, DD-PBE0, HISS, with the search for lower states, in our DFT code, 6 runs (170 atoms): 39 to 55 s each on one H100.", "HSE06 saddle search and single point, in our DFT code, 3 runs (170 atoms): 31 to 39 s each on one H100.", "r²SCAN relaxation and single point, in our DFT code, 4 runs (170 atoms): 345 to 627 s each on 8 vCPUs (AMD EPYC 9755, Intel Xeon).", "HSE06 relaxation and single point, in our DFT code, 3 runs (170 atoms): 24 to 32 s each on one H100.", "the whole cell's rough r²SCAN force constants, by finite differences, in our DFT code, 8 runs (170 atoms): 181 to 222 s each on one H100.", "single points in HSE06, DD-PBE0, HISS, with the search for lower states, in our DFT code, 2 runs (170 atoms): 43 to 63 s each on one H200.", "HSE06 saddle search and single point, in our DFT code (170 atoms): 37 s on one H200.", "HSE06 relaxation and single point, in our DFT code (170 atoms): 23 s on one H200.", "the whole cell's rough r²SCAN force constants, by finite differences, in our DFT code (170 atoms): 174 s on one H200.", "single points in r²SCAN, HSE06, DD-PBE0, HISS, with the search for lower states, in our DFT code, 7 runs (170 atoms): 41 to 88 s each on one H100."]}